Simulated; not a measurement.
{"film": "amorphous InGaZnO₄ (cooled at 3 K/ps)", "defect": "one H in an oxygen vacancy", "series": "Single H atoms in oxygen vacancies in amorphous InGaZnO₄ (cooled at 3 K/ps), from site to site", "method": "Plane-wave PAW DFT in our DFT code, at the one k-point (¼, ¼, ¼) and at the film's own fixed lattice. r²SCAN found the structures, with the middle of a smooth cutoff at 330 eV in the searches and then at 540 eV. HSE06, DD-PBE0 and HISS are single points at those structures, at 510 eV. DD-PBE0 has 1/ε∞ = 0.275 of exact exchange, by the film's calculated ε∞, and HISS is a double range-separated hybrid. An even number of electrons was relaxed without spin, and then tested for a lower magnetic state in r²SCAN, but in the hybrids only at saddles with a narrow gap. \"HSE06, relaxed\" is no single point, but has each structure converged again in HSE06. At each charge DFT relaxed starting structures about the site, and for a full shell that stayed there a learned potential proposed more. The lowest form at the site was taken, which needn't be the lowest in the cell. Where hops were searched, it then settled, step by step, into any lower minimum that it reaches with its electrons kept, either over less than 0.2 eV or, if that minimum is no hop away, by a way no higher than its lowest hop. Values are for the settled form unless they say otherwise. Only forms with the H on metal were searched, and a hydroxyl beside trapped electrons may lie lower. Further electrons count as the defect's if a metal within 4.2 Å of the H has a good share of them, so their trap may be a new bond beside it. Some starts at −1 moved metals or an O by 1 to 3 Å to make room for one, and how fast such a form arises is unknown. The learned potential followed up only the first round of those starts, and only where that gave a new or lower form. A hop moves an O or H by over 1.5 Å to another site, or changes what an H is bonded to. It keeps any trapped electrons at every minimum and saddle on its way, and in r²SCAN has a barrier back of at least 0.15 eV. Its barrier is r²SCAN's highest saddle over the start, with no zero-point energy or correction for images. Where it has several, those within 0.1 eV of that one were tested too, and some lower ones, as where its prefactor is large. Its rate adds the waiting time over any of them that lengthens the wait by a quarter or more in some method. An untested one may still be the slowest. A rate is along that one way, and counts no time in any minimum but the start. A hop's end may fall further. A single hop may be undone, so these aren't the activation energies of diffusion. Climbing-image nudged elastic bands (NEBs) ran towards the likeliest neighbouring minima. A saddle was sought at each hump, and any that converged was relaxed down both sides, until saddles, or NEBs with no hump, joined the two ends, or a few rounds had run. The lowest hops found are given, with each sort of end in turn. Rates are from harmonic transition-state theory with quantum modes and no thermal expansion, times Skodje and Truhlar's tunnelling factor for a parabolic barrier. A prefactor is one saddle's rate divided by exp(−barrier/kT), so it includes the zero-point energy, which the barrier leaves out. Every method's rate has r²SCAN's prefactor, in which any other mode within 15 cm⁻¹ of zero counts as 15. The modes are the whole cell's, at the lower cutoff. Structures and charges are r²SCAN's. In, Ga and Zn count as bonded to O within 2.65, 2.35 and 2.5 Å, and to H within 2.45, 2.2 and 2.25. A bond to O is broken or made if it passes that by 0.15 Å on both sides. Coordinates are in Å from the O, the vacant site, the H or the middle of two H.", "film's_making": "The film is modelled by 8 cubic, periodic and stoichiometric cells of 168 atoms, with no surface and no hydrogen of their own. A learned potential cooled each from a melt, at 3 K/ps from 1,900 to 700 K, at no pressure. r²SCAN relaxed the cells to zero pressure, though a cube keeps a shear stress of about 1 GPa, and aged them: it put a vacancy (neutral, and +2) or a proton at each O, or a hydride beside each metal atom, relaxed, undid that and relaxed again, and kept any form that was over 0.04 eV lower with no O–O or metal–metal bond. A wider search can still find lower ones. A sputtered or ALD film isn't made so, and its structure may differ.", "known_errors": "At 34 sites r²SCAN's search was repeated with twice the effort and another seed. Of their 50 lowest barriers, 37 stayed within 0.05 eV. The rest moved by a median of 24%, and three several-fold, mostly as the defect began in another form. At the full cutoff and with opposite finite differences, 12 hops' r²SCAN prefactors moved by 0.08 of a decade (root mean square; 20%), but the harmonic approximation itself wasn't tested. Converged again in cells eight times as large, in r²SCAN at the lower cutoff, 61 barriers moved by 0.10 eV (root mean square; 12% of their mean), and most where the defect rearranges the film widely. Nine more had saddles whose filled level lay over r²SCAN's conduction edge or within 0.3 eV of it, and at least four of those ionised. Even with their electrons kept at the defect, the nine fell by 25% on average (17% in HSE06 at those structures), and two by over 75%. At the same structures, 31 r²SCAN barriers differed in VASP by 0.05 eV (root mean square; 6%). Against the RPA at the same structures, 36 barriers of defects with H were on average 12% lower in r²SCAN, and 7 to 8% in HSE06 and DD-PBE0, while HISS's scattered by 12%. For 24 of bare vacancies, the root mean square difference was 5% in HSE06 and DD-PBE0, 10% in r²SCAN and 14% in HISS.", "lab_check": "We found no measured barrier or rate that is known to be this defect's, so these values are unchecked. Models of films' anneals and transistors' drift that were built on like calculations have missed their tests against measurements.", "cell": {"atoms": "In24 Ga24 Zn24 O96", "side_Å": 12.9, "film's_density_g/cm³": 5.88}, "site": "cell 7, site 75 (In3), an O that was chosen at random, apart from its cell's others", "charges": [{"charge": "+1", "start": {"vacant_O_site_in_the_perfect_film": {"its_metals_(and_how_many_O_each_has)": "In at 2.06 Å (5 O), In at 2.09 Å (6 O), In at 2.10 Å (6 O)", "Bader_charge_e": -1.28, "electron's_potential_energy_over_the_mean_at_O_eV": 0.42}, "hydrogen_is": "H on metal", "hydrogen": [{"nearest_O_Å": 2.829, "its_metals": "In at 2.02 Å (4 O), In at 2.13 Å (5 O), In at 2.21 Å (5 O)", "Bader_charge_e": -0.49}]}, "search": "36 relaxations at neighbouring places, 23 NEBs and 29 saddles", "hops": [{"hop": "from H on metal to a hydroxyl", "saddles_on_the_way": 2, "H_moves_Å": [3.15], "film's_change": {"furthest_move": "O by 0.49 Å"}, "saddle": {"its_unstable_mode_moves_most": "H", "hydrogen": [{"nearest_O_Å": 1.504, "its_metals": "In at 2.08 Å (4 O), In at 2.22 Å (5 O)", "Bader_charge_e": -0.12}], "atoms_within_3.5_Å_of_the_moving_H_xyz": "H 0.00 0.00 0.00; O -0.66 0.86 -1.04; In 0.72 -0.01 1.95; In -1.97 0.88 0.53; In 0.05 -2.47 -0.55; Zn 2.54 -0.14 -0.84; Ga 0.40 2.30 -1.54; O 2.05 1.72 -1.06; O -0.88 1.84 2.05; O 2.63 -0.14 1.20; O -2.82 -0.80 -0.59; O 1.98 -1.98 -1.17; O -2.50 -0.62 2.22", "imaginary_wavenumber_cm⁻¹": 1219}, "end": {"hydrogen_is": "a hydroxyl", "hydrogen": [{"nearest_O_Å": 0.978, "next_O_Å": 1.9, "between_those_O_Å": 2.63, "nearest_O's_metals": "Ga at 1.94 Å (4 O), Zn at 2.19 Å (4 O), In at 2.26 Å (5 O)", "Bader_charge_e": 0.6}], "trapped_electrons": {"of_the_highest_filled_level": "In with 4 O has 21% (and gains 0.69 e), In with 5 O has 12% (and gains 0.35 e)", "closest_of_those_metals": "In–In at 2.84 Å, against 3.14 in the perfect film"}}, "end_over_the_start_eV": {"r²SCAN": -0.11, "HSE06": -0.26, "DD-PBE0": -0.25, "HISS": -0.23, "HSE06, relaxed": -0.26}, "barrier_eV": {"r²SCAN": 1.57, "HSE06": 1.55, "DD-PBE0": 1.58, "HISS": 1.71, "HSE06, relaxed": 1.55}, "barrier's_range_across_methods": {"eV": 0.16, "percent_of_their_mean": 10}, "zero-point_change_eV": -0.02, "rates": {"100 °C": {"prefactor_THz": 180.0, "log10_of_the_rate_per_second": {"r²SCAN": -6.9, "HSE06": -6.7, "DD-PBE0": -7.1, "HISS": -8.8, "HSE06, relaxed": -6.6}, "range_in_decades": 2.2, "H's_rate_over_D's": 3.1}, "250 °C": {"prefactor_THz": 94.0, "log10_of_the_rate_per_second": {"r²SCAN": -1.1, "HSE06": -0.9, "DD-PBE0": -1.3, "HISS": -2.5, "HSE06, relaxed": -0.9}, "range_in_decades": 1.6, "H's_rate_over_D's": 1.9}, "400 °C": {"prefactor_THz": 75.0, "log10_of_the_rate_per_second": {"r²SCAN": 2.1, "HSE06": 2.3, "DD-PBE0": 2.0, "HISS": 1.1, "HSE06, relaxed": 2.3}, "range_in_decades": 1.2, "H's_rate_over_D's": 1.7}}}, {"hop": "from H on metal to a hydroxyl", "saddles_on_the_way": 1, "H_moves_Å": [2.71], "film's_change": {"furthest_move": "Ga by 0.87 Å", "move_over_0.5_Å": "1 Ga, 1 In and 1 Zn", "bonds_broken": "2 In–O and 1 Ga–O", "bonds_made": "1 In–O, 1 Ga–O and 1 Zn–O"}, "saddle": {"its_unstable_mode_moves_most": "H", "hydrogen": [{"nearest_O_Å": 1.486, "its_metals": "In at 1.89 Å (4 O)", "Bader_charge_e": -0.05}], "atoms_within_3.5_Å_of_the_moving_H_xyz": "H 0.00 0.00 0.00; O -0.08 -0.76 1.28; In 1.03 1.59 -0.02; O -2.39 0.51 0.41; Ga -1.49 0.17 2.03; Ga 0.89 -2.31 1.13; In 0.22 -1.47 -2.38; O 1.29 -2.41 -0.67; In -1.71 1.91 -1.23; O -1.62 -2.05 -1.55; O 2.87 0.93 -0.62; Ga -2.90 -0.97 -0.75; O -0.65 3.10 0.16; O 1.71 2.07 1.97", "imaginary_wavenumber_cm⁻¹": 1192}, "end": {"hydrogen_is": "a hydroxyl", "hydrogen": [{"nearest_O_Å": 0.974, "next_O_Å": 2.01, "between_those_O_Å": 2.83, "nearest_O's_metals": "Ga at 1.87 Å (4 O), In at 2.41 Å (4 O)", "Bader_charge_e": 0.58}], "trapped_electrons": {"of_the_highest_filled_level": "In with 4 O has 25% (and gains 0.79 e), In with 5 O has 9% (and gains 0.22 e), In with 5 O has 5% (and gains 0.18 e)", "closest_of_those_metals": "In–In at 2.90 Å, against 3.14 in the perfect film"}}, "end_over_the_start_eV": {"r²SCAN": 0.32, "HSE06": 0.18, "DD-PBE0": 0.19, "HISS": 0.25, "HSE06, relaxed": 0.18}, "barrier_eV": {"r²SCAN": 1.64, "HSE06": 1.66, "DD-PBE0": 1.69, "HISS": 1.84, "HSE06, relaxed": 1.67}, "barrier's_range_across_methods": {"eV": 0.21, "percent_of_their_mean": 12}, "zero-point_change_eV": -0.03, "rates": {"100 °C": {"prefactor_THz": 180.0, "log10_of_the_rate_per_second": {"r²SCAN": -7.8, "HSE06": -8.2, "DD-PBE0": -8.5, "HISS": -10.6, "HSE06, relaxed": -8.2}, "range_in_decades": 2.8, "H's_rate_over_D's": 2.6}, "250 °C": {"prefactor_THz": 96.0, "log10_of_the_rate_per_second": {"r²SCAN": -1.8, "HSE06": -2.0, "DD-PBE0": -2.3, "HISS": -3.8, "HSE06, relaxed": -2.1}, "range_in_decades": 2.0, "H's_rate_over_D's": 1.8}, "400 °C": {"prefactor_THz": 79.0, "log10_of_the_rate_per_second": {"r²SCAN": 1.7, "HSE06": 1.5, "DD-PBE0": 1.3, "HISS": 0.1, "HSE06, relaxed": 1.4}, "range_in_decades": 1.6, "H's_rate_over_D's": 1.6}}}, {"hop": "H moves among the metals", "saddles_on_the_way": 2, "H_moves_Å": [3.7], "film's_change": {"furthest_move": "O by 1.27 Å", "move_over_0.5_Å": "1 O, 1 Zn and 1 In", "bonds_broken": "2 Zn–O", "bonds_made": "1 In–O and 1 Zn–O"}, "saddle": {"its_unstable_mode_moves_most": "H", "hydrogen": [{"nearest_O_Å": 2.452, "its_metals": "Zn at 1.82 Å (4 O)", "Bader_charge_e": -0.45}], "atoms_within_3.5_Å_of_the_moving_H_xyz": "H 0.00 0.00 0.00; Zn -0.35 -0.76 -1.61; In 0.37 -1.95 1.44; O -0.75 -2.30 -0.40; O 1.68 -0.34 -2.10; Ga -2.32 -1.43 0.23; Zn 0.94 1.51 -2.11; O -2.51 -0.42 -1.28; O 2.31 -1.34 1.03; O -1.11 2.44 1.13; O -2.47 -0.18 1.65; Ga 0.64 2.91 0.86; Zn 2.62 -1.63 -0.82; O 0.97 2.99 -0.91; Zn -2.57 1.51 -1.43; Zn 2.92 0.42 1.60; O 1.82 2.03 2.04; O -1.03 1.97 -2.62", "imaginary_wavenumber_cm⁻¹": 332}, "end": {"hydrogen_is": "H on metal", "hydrogen": [{"nearest_O_Å": 2.594, "its_metals": "Zn at 1.66 Å (4 O), Zn at 1.69 Å (3 O)", "Bader_charge_e": -0.4}]}, "end_over_the_start_eV": {"r²SCAN": 1.77, "HSE06": 1.87, "DD-PBE0": 1.89, "HISS": 1.96, "HSE06, relaxed": 1.86}, "barrier_eV": {"r²SCAN": 2.17, "HSE06": 2.3, "DD-PBE0": 2.34, "HISS": 2.54, "HSE06, relaxed": 2.3}, "barrier's_range_across_methods": {"eV": 0.37, "percent_of_their_mean": 16}, "zero-point_change_eV": -0.05, "rates": {"100 °C": {"prefactor_THz": 34.0, "log10_of_the_rate_per_second": {"r²SCAN": -15.8, "HSE06": -17.6, "DD-PBE0": -18.0, "HISS": -20.7, "HSE06, relaxed": -17.5}, "range_in_decades": 5.0, "H's_rate_over_D's": 1.5}, "250 °C": {"prefactor_THz": 27.0, "log10_of_the_rate_per_second": {"r²SCAN": -7.5, "HSE06": -8.8, "DD-PBE0": -9.1, "HISS": -11.0, "HSE06, relaxed": -8.7}, "range_in_decades": 3.6, "H's_rate_over_D's": 1.3}, "400 °C": {"prefactor_THz": 25.0, "log10_of_the_rate_per_second": {"r²SCAN": -2.8, "HSE06": -3.9, "DD-PBE0": -4.1, "HISS": -5.6, "HSE06, relaxed": -3.8}, "range_in_decades": 2.8, "H's_rate_over_D's": 1.3}}}]}], "note_on_the_runs": "A run of rough relaxations has up to four, with the time of all and the steps of the longest.", "run_times": ["rough r²SCAN relaxations of a search, in our DFT code, 9 runs (168 atoms): 335 to 706 s each on 8 vCPUs (AMD EPYC, Intel Xeon).", "rough r²SCAN bands, with their saddles and descents, in our DFT code, 23 runs (168 atoms): 309 to 2,275 s each on 8 vCPUs (AMD EPYC, Intel Xeon).", "r²SCAN saddle search and single point, in our DFT code, 3 runs (168 atoms): 267 to 284 s each on 8 vCPUs (AMD EPYC).", "single points in HSE06, DD-PBE0, HISS, with the search for lower states, in our DFT code, 5 runs (168 atoms): 40 to 49 s each on one H200.", "HSE06 saddle search and single point, in our DFT code, 3 runs (168 atoms): 33 to 34 s each on one H200.", "r²SCAN relaxation and single point, in our DFT code, 3 runs (168 atoms): 218 to 278 s each on 8 vCPUs (AMD EPYC).", "HSE06 relaxation and single point, in our DFT code, 3 runs (168 atoms): 21 to 43 s each on one H200.", "the whole cell's rough r²SCAN force constants, by finite differences, in our DFT code, 4 runs (168 atoms): 163 to 401 s each on one H200.", "single points in HSE06, DD-PBE0, HISS, with the search for lower states, in our DFT code (168 atoms): 43 s on one H100."]}